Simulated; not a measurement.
{"property": "nucleation of a metal on a surface: a small cluster, flat against heaped", "metal": "Sn", "atoms": 6, "substrate": "β-Si₃N₄(10-10) with 4.5 NH₂ and 4.5 NH per nm²", "series": ["Sn clusters on β-Si₃N₄(10-10) with 4.5 NH₂ and 4.5 NH per nm², by the number of atoms", "Clusters of 6 atoms on β-Si₃N₄(10-10) with 4.5 NH₂ and 4.5 NH per nm², by the metal", "Clusters of 6 Sn atoms, by the substrate"], "slab": "The slab was cut from the bulk crystal, with six planes of Si. Its lowest layers are held at the bulk's places, and their cut bonds are capped with H. Its top was annealed with the learned potential PET-MAD-S 1.6, and r²SCAN+rVV10 then chose among several forms. Its cell has 120 atoms.", "method": "Plane-wave PAW DFT, with a dipole correction, a 2×2 k-mesh and 0.03 eV of Gaussian smearing, from which the energies are extrapolated to none. r²SCAN+rVV10 (cutoff 510 eV) chose the structures. PBEsol (510 eV) and rev-vdW-DF2 (510 eV) relaxed those again wherever they give a value, with no wider search. All are on r²SCAN+rVV10's lattice. HSE06+D3(BJ) (510 eV) gives single points on r²SCAN+rVV10's structures. In the DFT code each final energy had a search for lower electronic states with collinear spins, which doesn't try every magnetic order. There is no spin–orbit, zero-point or thermal term, and no vibrations were calculated. The free atom is in each method's lowest state, which needn't be the real atom's.", "search": "The learned potentials PET-MAD-S v1.6.0 and PET-OMat-S v1.0.0 (with D3) and a third one relaxed 490 random, grown and altered starts, and any that split or came within 4.3 Å of its periodic image was dropped. r²SCAN+rVV10 at 450 eV on a 1×1 k-mesh shifted off Γ began to relax 20 of their low structures, and went on with 7, of which 3 had the full settings. A potential also chose some of the relaxations' steps, but every structure here ends on DFT's own forces (at most 0.06 eV/Å, or 0.08 in the other relaxed methods).", "definitions": "A cluster is heaped if an atom sits on top of others, or stands over 1.2 Å above one and clearly further from the slab, so an upright one counts. Any other is called flat, and can be tilted, puckered or even three-dimensional. Either may be a saddle. One under which a bond of the slab has parted counts apart, as reacted. Reactions, alloying and defects weren't searched for. But for their difference, the energies are of the lower of flat and heaped, and a positive binding is a gain.", "known_errors": "This method missed our own marks against measurements. In r²SCAN+rVV10, dimers' binding on metals had a median error of 47% (0.09 eV; always guessing the measured median gives 34%), too strong in 6 of 14, with the right sign in 10 of 11 changes over 0.1 eV. Lone atoms' binding, nearly all on metals, had a median error of 26% (0.53 eV; always guessing the measured median gives 15%), too strong in 21 of 26, with the right sign in 48 of 62 changes over 0.1 eV. Whether the flat cluster of six is the lower gave the observed wetting in 50 of 59 pairs, and wrongly said 'wets' in 9 and 'does not wet' in 0, while guessing that metals alone are wetted gets 50. No nitride, silica or passivated face was among these. A search of twice the effort from another seed, on 25 random pairs of this sort, ended over 0.1 eV lower for 8 of 129 structures and as much higher for 1 (by at most 1.2 eV, or 11% of that one's binding against free atoms). It found 6 forms that the first hadn't, and missed 3. With a denser mesh (and a metal one layer thicker) or a wider sheet, the binding per atom of 12 clusters of four against free atoms moved by at most 0.09 eV (2%). Heaped less flat moved by at most 0.11 eV (10% of its mean size), but for one case whose new search missed the lowest heap, by 2.0 eV.", "doubts": ["Some of these results are doubtful; see the notes after them."], "note": "Its flat form's atoms differ in height by 1.5 Å, so that form isn't a level layer.", "energies_eV": {"heaped less flat, for the whole cluster (positive if flat is lower)": {"r²SCAN+rVV10": -1.42, "PBEsol": -1.48, "rev-vdW-DF2": -1.31, "HSE06+D3(BJ)": -1.31}, "binding per atom, against lone adatoms": {"r²SCAN+rVV10": 1.43, "PBEsol": 1.68, "rev-vdW-DF2": 1.49, "HSE06+D3(BJ)": 1.38}, "binding of the last atom, against a lone adatom": {"r²SCAN+rVV10": 1.81, "PBEsol": 2.06, "rev-vdW-DF2": 1.87}, "binding per atom, against free atoms": {"r²SCAN+rVV10": 2.87, "PBEsol": 3.01, "rev-vdW-DF2": 2.82, "HSE06+D3(BJ)": 2.91}, "binding against two clusters, of 4 and 2 atoms": {"r²SCAN+rVV10": 2.5, "PBEsol": 2.6, "rev-vdW-DF2": 2.22, "HSE06+D3(BJ)": 2.3}, "binding against two clusters, of 3 and 3 atoms": {"r²SCAN+rVV10": 3.69, "PBEsol": 3.78, "rev-vdW-DF2": 3.37}}, "agreement_on_the_sign": {"heaped less flat, for the whole cluster (positive if flat is lower)": "all 4 methods agree", "binding per atom, against lone adatoms": "all 4 methods agree"}, "structures_in_r²SCAN+rVV10": {"surface_cell_ang": [[11.56, 0.0], [-1.57, 11.45]], "flat": {"shape": "three-dimensional", "raised_atoms": 0, "distances_between_neighbours_ang": [2.67, 2.77, 2.8, 2.88, 2.95, 2.95, 2.95, 3.11, 3.13], "each_atom's_nearest_in_the_slab_ang": ["H 2.93, H 3.32, H 3.35, H 3.36", "N 2.40, H 2.71", "H 2.68", "N 2.45, H 2.66", "H 3.00, H 3.09", "H 2.83"], "heights_over_the_clean_slab's_highest_atom_but_H_ang": [1.63, 1.92, 1.36, 2.15, 1.61, 2.81], "largest_move_of_a_slab_atom_but_H_ang": 0.33, "bader_charge_e": 0.0, "atoms'_Hirshfeld_moments_muB": [0.0, 0.0, 0.0, 0.0, 0.0, 0.0], "moment_of_the_cell_muB": 0.0, "highest_filled_and_lowest_empty_level_on_the_mesh_from_the_vacuum_eV": [-4.58, -3.27], "binding_within_the_cluster_lifted_off_and_frozen_eV": 14.13, "binding_of_that_frozen_cluster_to_the_slab_eV": 1.67, "distance_to_its_periodic_image_ang": 6.4, "atoms_from_its_middle_ang": ["Sn 3.17 -1.59 -0.28", "Sn -1.50 -0.41 0.00", "Sn 1.31 0.30 -0.55", "Sn 0.46 -2.60 0.23", "Sn -0.51 2.52 -0.30", "Sn -2.93 1.78 0.90"], "nearest_slab_atoms_ang": ["N -2.60 -1.47 -1.86", "N -0.37 -3.55 -1.87", "H 0.24 -4.39 -1.73", "H 1.06 0.18 -3.22", "H -3.54 -1.01 -1.69", "H -2.69 -2.42 -1.53", "H -4.49 0.88 -1.28", "H -1.31 -3.87 -1.62", "H 2.98 -1.51 -3.21", "H -1.10 2.06 -3.20", "H 0.34 5.23 -1.53", "H 4.10 1.35 -1.60", "H 2.32 -4.64 -1.38", "H 5.84 -0.15 -1.64"]}, "heaped": {"shape": "three-dimensional", "raised_atoms": 3, "distances_between_neighbours_ang": [2.87, 2.89, 2.9, 2.92, 2.92, 2.93, 2.98, 2.98, 3.11, 3.12, 3.21, 3.28, 3.73], "each_atom's_nearest_in_the_slab_ang": ["N 2.33, H 2.64", "H 2.80, H 3.19", "H 3.49", "H 4.20", "H 2.95, H 3.03, H 3.24", "H 4.17"], "heights_over_the_clean_slab's_highest_atom_but_H_ang": [1.23, 1.47, 3.6, 3.77, 1.59, 3.94], "largest_move_of_a_slab_atom_but_H_ang": 0.18, "bader_charge_e": -0.04, "atoms'_Hirshfeld_moments_muB": [0.0, 0.0, 0.0, 0.0, 0.0, 0.0], "moment_of_the_cell_muB": 0.0, "highest_filled_and_lowest_empty_level_on_the_mesh_from_the_vacuum_eV": [-5.05, -2.97], "binding_within_the_cluster_lifted_off_and_frozen_eV": 15.78, "binding_of_that_frozen_cluster_to_the_slab_eV": 1.44, "distance_to_its_periodic_image_ang": 7.8, "atoms_from_its_middle_ang": ["Sn 0.66 1.03 -1.37", "Sn 0.62 -1.85 -1.13", "Sn 1.99 -0.03 1.00", "Sn -0.47 1.86 1.17", "Sn -2.03 0.09 -1.01", "Sn -0.76 -1.10 1.34"], "nearest_slab_atoms_ang": ["N 1.96 2.53 -2.58", "H 1.55 3.37 -2.19", "H 2.90 2.31 -2.22", "H 0.50 -1.58 -3.91", "H -1.63 0.29 -3.92", "H -4.68 -0.99 -2.01", "H 3.45 -0.06 -2.17", "H -0.23 -4.79 -2.05", "H -2.30 -2.96 -2.06"]}}, "states_in_HSE06+D3(BJ)": {"flat": {"moment_of_the_cell_muB": 0.0, "highest_filled_and_lowest_empty_level_on_the_mesh_from_the_vacuum_eV": [-4.65, -3.06]}, "heaped": {"moment_of_the_cell_muB": 0.0, "highest_filled_and_lowest_empty_level_on_the_mesh_from_the_vacuum_eV": [-5.2, -2.75]}, "clean slab": {"band_edges_from_the_vacuum_on_a_2x2_mesh_through_Gamma_eV": [-5.44, -0.76]}, "D3's_part_of_heaped_less_flat_which_can_jump_with_coordination_eV": 0.43}, "lone_adatom": {"binding_against_the_free_atom_eV": {"r²SCAN+rVV10": 1.44, "PBEsol": 1.33, "rev-vdW-DF2": 1.33, "HSE06+D3(BJ)": 1.53}, "in_r²SCAN+rVV10": {"each_atom's_nearest_in_the_slab_ang": ["N 2.34"], "heights_over_the_clean_slab's_highest_atom_but_H_ang": [1.13], "largest_move_of_a_slab_atom_but_H_ang": 0.28, "bader_charge_e": -0.03, "atoms'_Hirshfeld_moments_muB": [1.6], "moment_of_the_cell_muB": 2.0, "highest_filled_and_lowest_empty_level_on_the_mesh_from_the_vacuum_eV": [-3.68, -1.89]}}, "free_atom's_unpaired_electrons": {"r²SCAN+rVV10": 2.0, "PBEsol": 2.0, "rev-vdW-DF2": 2.0, "HSE06+D3(BJ)": 2.0}, "clean_slab_in_r²SCAN+rVV10": {"band_edges_from_the_vacuum_on_a_2x2_mesh_through_Gamma_eV": [-4.8, -0.71]}, "other_runs": "Those of the lone adatom, the clean slab and the other references are in this pair's record of two atoms, and each smaller cluster's in its own.", "notes_on_the_results": {"doubts": ["Under the lone adatom, a slab atom over 4.5 Å away moved by 1.2 Å, so its energy may include a change of the surface itself.", "The program questioned the state or energy of the free atom in PBEsol (fractionally_occupied_shell) and the free atom in rev-vdW-DF2 (fractionally_occupied_shell)."]}, "run_times": ["relaxations with a learned potential, and not DFT, 5 runs (126 atoms): 1 to 38 s each on one shared H100.", "search for a cluster's structures on the learned potential PET-MAD-S v1.6.0 (126 atoms): 929 s on 8 vCPUs (AMD EPYC).", "search for a cluster's structures on the learned potential PET-OMat-S v1.0.0 (126 atoms): 863 s on 8 vCPUs (AMD EPYC).", "r²SCAN+rVV10 points of a first look at a cluster, in the DFT code, 7 runs (126 atoms): 11 to 18 s each on one H100.", "r²SCAN+rVV10 points of a first look at a cluster (first steps chosen on PET-MAD-S v1.6.0, corrected to them), in the DFT code, 9 runs (126 atoms): 20 to 30 s each on one H100.", "r²SCAN+rVV10 points of a first look at a cluster (first steps chosen on PET-OMat-S v1.0.0, corrected to them), in the DFT code, 4 runs (126 atoms): 18 to 24 s each on one H100.", "r²SCAN+rVV10 points that relax a cluster (first steps chosen on PET-OMat-S v1.0.0, corrected to them), in the DFT code (126 atoms): 29 s on one H100.", "r²SCAN+rVV10 points that relax a cluster (first steps chosen on PET-MAD-S v1.6.0, corrected to them), in the DFT code, 4 runs (126 atoms): 21 to 31 s each on one H100.", "r²SCAN+rVV10 points that relax a cluster, in the DFT code, 2 runs (126 atoms): 11 s each on one H100.", "r²SCAN+rVV10 points that relax a cluster, with the search for lower states (first steps chosen on PET-OMat-S v1.0.0, corrected to them), in the DFT code (126 atoms): 33 s on one H100.", "r²SCAN+rVV10 points that relax a cluster, with the search for lower states, in the DFT code (126 atoms): 17 s on one H100.", "r²SCAN+rVV10 points that relax a cluster, with the search for lower states (first steps chosen on PET-MAD-S v1.6.0, corrected to them), in the DFT code (126 atoms): 23 s on one H100.", "PBEsol points that relax a cluster, with the search for lower states (first steps chosen on PET-OMat-S v1.0.0, corrected to them), in the DFT code (126 atoms): 28 s on one H100.", "rev-vdW-DF2 points that relax a cluster, with the search for lower states (first steps chosen on PET-OMat-S v1.0.0, corrected to them), in the DFT code (126 atoms): 29 s on one H100.", "HSE06+D3(BJ) single point of a cluster on its slab, with the search for lower states, in the DFT code, 2 runs (126 atoms): 39 s each on one H100.", "r²SCAN+rVV10 single points of a cluster lifted off its slab, with the search for lower states, in the DFT code, 2 runs (6 atoms): 12 to 16 s each on one H100.", "PBEsol points that relax a cluster, with the search for lower states, in the DFT code (126 atoms): 25 s on one H100.", "rev-vdW-DF2 points that relax a cluster, with the search for lower states, in the DFT code (126 atoms): 20 s on one H100."]}